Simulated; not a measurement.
{"formula": "Na4Zr5O12", "space_group": "P-3m1", "property": "orbital make-up of the electronic states", "method": {"name": "r²SCAN, with Löwdin's projections of the states", "program": "our DFT code", "known_error": "In our tests on 61 crystals, our DFT code and VASP agreed within 0.05 eV on a centre and 1 point on a share nine times in ten, but another choice of orbitals often changes a share by 10 to 60% of itself, and typically moves a centre by 0.1 eV, or by 0.3 for an early metal's d and 0.7 for a metal's p."}, "notes": ["Our DFT code projects the states on free atoms' orbitals, made orthogonal by Löwdin's method, and our own script averages over energy, so counts and shares are approximate.", "A shell's centre is the mean energy of the middle 80% of its filled states, over all its element's atoms, and its marks are the means around their 10% and 90% points. Its count includes its share of the bonds, so a formally empty shell has one too.", "What a shell has below the lowest energy that is counted, as in the 2s bands of N, O and F, is left out, so its count can be short.", "Energies are from the valence-band top, and states are counted down to −12 eV. A shell may have gaps between its marks, so its centre is a mean and needn't be a level. Weight in a distant band can pull a mark far out, and the centre too.", "The shares of the highest filled and the lowest empty state are means over any states that are degenerate with them. Those within 0.3 eV can differ, since a flatter band nearby can outweigh that state.", "The remaining notes are on the crystal's structure and ground state.", "The gap in r²SCAN is typically 20 to 30% too narrow, by our tests."], "caution": "Some of these results are doubtful; see the notes after them.", "structure": {"cell": {"a": 5.751, "c": 10.46}, "sites": [["Na", "2c", 0, 0, 0.2895], ["Na", "2d", "1/3", "2/3", 0.0817], ["Zr", "1a", 0, 0, 0], ["Zr", "2d", "1/3", "2/3", 0.4738], ["Zr", "2d", "1/3", "2/3", 0.7782], ["O", "6i", 0.165, 0.835, 0.8783], ["O", "6i", 0.4899, 0.5101, 0.6232]], "relaxed_in": "r²SCAN", "starting_structure": "a guess, made by putting other elements into another crystal's structure, and relaxing or resizing it with learned potentials"}, "values": {"filled_shells": {"Zr 4d": {"electrons_per_atom": 1.8, "centre_eV": -3.11, "lower_mark_eV": -4.2, "upper_mark_eV": -1.6}, "O 2p": {"electrons_per_atom": 5.0, "centre_eV": -2.1, "lower_mark_eV": -3.8, "upper_mark_eV": -0.7}}, "shares_within_0.3_eV_of_the_valence_band_top_percent": {"O 2p": 98, "Zr 4d": 1, "the rest": 1}, "shares_within_0.3_eV_of_the_conduction_band_bottom_percent": {"Zr 4d": 26, "O 2p": 11, "the rest": 63}, "shares_of_the_highest_filled_state_percent": {"O 2p": 99, "the rest": 1}, "shares_of_the_lowest_empty_state_percent": {"Zr 4d": 23, "O 2p": 7, "the rest": 70}}, "ground_state": {"method": "r²SCAN", "program": "our DFT code", "energy_above_hull_meV_per_atom": 91, "magnetic_order": "none"}, "notes_on_the_results": {"notes": ["The rest of the states lies in shells that aren't named, such as most elements' outer s, or in no orbital, as between the atoms. At the conduction-band bottom it is so large that the named shells are a poor description. Most metals' empty p shells aren't projected on, so their neighbours' counts and shares take in part of that weight."]}, "run_times": {"this_property": ["Our DFT code, r²SCAN single point with density of states (21 atoms, 75 k-points, 726-point k-mesh for the density of states): 32 s on 16 vCPUs (Intel Xeon)."]}}